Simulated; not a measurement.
{"formula": "La3Rh2Ga3", "space_group": "P-62m", "property": "orbital make-up of the electronic states", "method": {"name": "r²SCAN, with Löwdin's projections of the states", "program": "our DFT code", "known_error": "In our tests on 61 crystals, our DFT code and VASP agreed within 0.05 eV on a centre and 1 point on a share nine times in ten, but another choice of orbitals often changes a share by 10 to 60% of itself, and typically moves a centre by 0.1 eV, or by 0.3 for an early metal's d and 0.7 for a metal's p."}, "notes": ["Our DFT code projects the states on free atoms' orbitals, made orthogonal by Löwdin's method, and our own script averages over energy, so counts and shares are approximate.", "A shell's centre is the mean energy of the middle 80% of its filled states, over all its element's atoms, and its marks are the means around their 10% and 90% points. Its count includes its share of the bonds, so a formally empty shell has one too.", "Energies are from the Fermi level, and states are counted down to −12 eV, or −17 for La 5d, Ga 4s and Ga 4p. A shell may have gaps between its marks, so its centre is a mean and needn't be a level. Weight in a distant band can pull a mark far out, and the centre too.", "Densities of states are of both spins, and are converged to about 5%, except beside narrow peaks and in dips. Those at the Fermi level are averaged over about 0.1 eV, so beside a steep edge they take in its tail.", "The rest of the states lies in shells that aren't named, such as most elements' outer s, or in no orbital, as between the atoms. Most metals' empty p shells aren't projected on, so their neighbours' counts and shares take in part of that weight.", "The d shell of La is wide enough to take in part of the neighbours' states, so its weight in the filled states and at the Fermi level can be too high.", "The f shell of La is empty in the free atom, so its count is mixed in from other states, and its weight in the filled states and at the Fermi level depends much on the projection."], "caution": "The crystal's structure or ground state is in some doubt; see the notes after the results.", "values": {"filled_shells": {"La 5d": {"electrons_per_atom": 2.0, "centre_eV": -2.22, "lower_mark_eV": -6.0, "upper_mark_eV": -0.3}, "La 4f": {"electrons_per_atom": 0.2, "centre_eV": -1.49, "lower_mark_eV": -3.8, "upper_mark_eV": -0.2}, "Rh 4d": {"electrons_per_atom": 8.4, "centre_eV": -2.4, "lower_mark_eV": -3.4, "upper_mark_eV": -1.2}, "Ga 4s": {"electrons_per_atom": 1.3, "centre_eV": -6.23, "lower_mark_eV": -6.9, "upper_mark_eV": -3.0}, "Ga 4p": {"electrons_per_atom": 1.9, "centre_eV": -1.81, "lower_mark_eV": -3.5, "upper_mark_eV": -0.2}}, "states_at_the_fermi_level_per_eV_per_atom": 0.82, "mean_states_per_eV_per_atom_in_ranges_from_the_fermi_level": {"−1.5 to 0 eV": 0.64, "−0.3 to 0 eV": 0.69, "0 to 0.3 eV": 0.81, "0 to 1.5 eV": 0.88}, "shares_at_the_fermi_level_percent": {"Ga 4p": 41, "La 5d": 34, "Rh 4d": 13, "La 4f": 5, "Ga 4s": 1, "the rest": 6}, "states_at_the_fermi_level_per_eV_per_atom_of_its_element": {"La 5d": 0.74, "La 4f": 0.11, "Rh 4d": 0.43, "Ga 4s": 0.029, "Ga 4p": 0.89}}, "structure": {"cell": {"a": 7.468, "c": 4.106}, "sites": [["La", "3f", 0.3582, 0, 0], ["Rh", "2d", "1/3", "2/3", 0.5], ["Ga", "3g", 0.6811, 0, 0.5]], "relaxed_in": "r²SCAN", "starting_structure": "a guess, made by putting other elements into a known structure and scaling its cell"}, "ground_state": {"method": "r²SCAN", "program": "our DFT code", "energy_above_hull_meV_per_atom": 139, "magnetic_order": "none"}, "notes_on_the_results": {"notes": ["Within 1.5 eV of the Fermi level the density of states, per eV and atom and averaged over about 0.1 eV, is highest (1.31) at −0.40 eV. Within 1.5 eV of the Fermi level it is lowest (0.22) at −1.00 eV.", "The remaining notes are on the crystal's structure and ground state.", "The crystal's relaxation moved far from the starting structure."]}, "run_times": {"this_property": ["Our DFT code, r²SCAN single point with density of states (8 atoms, 324 k-points, 1,600-point k-mesh for the density of states): 2.2 min on 4 vCPUs (Intel Xeon)."]}}